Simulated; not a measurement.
{"series": "Adsorption of the hydrides of group 15 on AlN(0001), with NH₂ on three in four of the top Al atoms and NH₃ on the rest", "what_changes": "the element", "about": "These values are gathered from the members' own records, and the series may have further members that aren't given here. A pair of members is compared in the methods that have both. The methods disagree on it if two put it in opposite orders, each by more than any stated margin, and it's otherwise too close to tell if one is within that margin. Signs are counted likewise. A percentage is null where the mean size is within the margin. Agreement between methods doesn't show that they're right.", "quantities": [{"quantity": "adsorption energy, in eV", "methods_and_checks": ["Plane-wave PAW DFT, with one adsorbate in a periodic slab's cell. A learned potential proposed the poses, r²SCAN+rVV10 relaxed the best, and the other functionals took its lowest structure, which they relaxed again on metals and left as it was elsewhere, so another form may be lower in them. Each value is for the lowest structure found in which the adsorbate stays whole, counted from the clean slab and the free adsorbate, and is negative for binding. A member that reacted in every start, or in effect in its lowest structure, is missing. Reactions weren't searched for and no barrier was calculated, so a member with no remark on a lower product may be only metastable too. Members can also differ in their cell, as each one's coverage shows, and unlike surfaces in their slab's thickness and in how fully they're ended."], "members": [{"member": "NH3", "note": "1.0 per nm²; hydrogen-bonded; its class is unchecked against measurements", "r²SCAN+rVV10": -0.26, "rev-vdW-DF2": -0.24, "RPBE-D3": -0.22, "HSE06-D3": -0.25, "ωB97M-V": -0.24}, {"member": "PH3", "note": "1.0 per nm²; no bond to the surface; its class is unchecked against measurements", "r²SCAN+rVV10": -0.22, "rev-vdW-DF2": -0.2, "RPBE-D3": -0.22, "HSE06-D3": -0.26, "ωB97M-V": -0.24}, {"member": "AsH3", "note": "1.0 per nm²; no bond to the surface; its class is unchecked against measurements", "r²SCAN+rVV10": -0.23, "rev-vdW-DF2": -0.2, "RPBE-D3": -0.24, "HSE06-D3": -0.29, "ωB97M-V": -0.25}], "agreement": {"margin": 0.05, "all methods": {"on_each_member's_sign": {"agree": 3, "disagree": 0}, "on_each_pair's_order": {"agree": 0, "disagree": 0, "too_close_to_tell": 3}}, "rev-vdW-DF2 against r²SCAN+rVV10": {"on_each_member's_sign": {"agree": 3, "disagree": 0}, "on_each_pair's_order": {"agree": 0, "disagree": 0, "too_close_to_tell": 3}, "mean_difference": 0.0233, "mean_absolute_difference_as_percent_of_the_mean_size": 9.9, "mean_absolute_difference_in_changes_between_members_as_percent_of_their_mean_size": null}, "RPBE-D3 against r²SCAN+rVV10": {"on_each_member's_sign": {"agree": 3, "disagree": 0}, "on_each_pair's_order": {"agree": 0, "disagree": 0, "too_close_to_tell": 3}, "mean_difference": 0.01, "mean_absolute_difference_as_percent_of_the_mean_size": 7.0, "mean_absolute_difference_in_changes_between_members_as_percent_of_their_mean_size": null}, "HSE06-D3 against r²SCAN+rVV10": {"on_each_member's_sign": {"agree": 3, "disagree": 0}, "on_each_pair's_order": {"agree": 0, "disagree": 0, "too_close_to_tell": 3}, "mean_difference": -0.03, "mean_absolute_difference_as_percent_of_the_mean_size": 15.5, "mean_absolute_difference_in_changes_between_members_as_percent_of_their_mean_size": null}, "ωB97M-V against r²SCAN+rVV10": {"on_each_member's_sign": {"agree": 3, "disagree": 0}, "on_each_pair's_order": {"agree": 0, "disagree": 0, "too_close_to_tell": 3}, "mean_difference": -0.00667, "mean_absolute_difference_as_percent_of_the_mean_size": 8.5, "mean_absolute_difference_in_changes_between_members_as_percent_of_their_mean_size": null}}}]}